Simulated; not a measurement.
{"series": "The size of Pb on a site of Si in crystals with a gap, at the charge -2", "what_changes": "the host", "about": "These values are gathered from the members' own records, and the series may have further members that aren't given here. A pair of members is compared in the methods that have both. The methods disagree on it if two put it in opposite orders, each by more than any stated margin, and it's otherwise too close to tell if one is within that margin. Signs are counted likewise. A percentage is null where the mean size is within the margin. Agreement between methods doesn't show that they're right.", "quantities": [{"quantity": "the relaxation volume with the Fermi level tied to the valence band's edge, in Å³", "methods_and_checks": ["Plane-wave PAW DFT, from supercells' stresses, with each method on its own lattice. Against measurements, and as a share of their mean size, HSE06 missed the volumes of 12 dopants in Si, Ge, GaAs and diamond by 20% on average, the pressure shifts of 16 levels in Si, Ge, GaAs and InP by 19%, and the traceless dipoles of 6 defects in Si and diamond by 26%, with every clear sign right. Most of those levels' shifts are largely the band's own. No other host was checked, and so no oxide or nitride."], "members": [{"member": "α-quartz", "note": "The search had doubts of its own about this state, such as a rearranged host or a poor fit to a point charge. This volume may depend on the supercell."}, {"member": "β-Si3N4", "HSE06": 11.8, "DD-r²SCAN": 11.7, "r²SCAN": 12.1}]}]}